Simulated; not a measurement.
{"series": "Ordered monolayers: R = dodecyl; bare Ru(0001); 4.54 molecules per nm²", "what_changes": "the head", "about": "These values are gathered from the members' own records, and the series may have further members that aren't given here. A pair of members is compared in the methods that have both. The methods disagree on it if two put it in opposite orders, each by more than any stated margin, and it's otherwise too close to tell if one is within that margin. Signs are counted likewise. A percentage is null where the mean size is within the margin. Agreement between methods doesn't show that they're right.", "quantities": [{"quantity": "the energy of the equation, per molecule, in eV", "methods_and_checks": ["Plane-wave PAW DFT in VASP 6.6.1, at 0 K with no vibrations. rev-vdW-DF2 relaxed the structures, and r²SCAN+rVV10, optB88-vdW and BEEF-vdW are single points on those. These calculations missed our marks against measured monolayers, as their changes of work function are off by 69 to 87%, mostly too negative, and their energies are unchecked. A second, harder search of 55 random layers found a packing over 0.1 eV lower for 3 of them, by up to 0.3 eV (16%). It moved their changes of work function, which depend strongly on the packing, by about 0.14 eV (12%) on average, and by up to 1.6 eV."], "members": [{"member": "R–COOH → RCOO* + ½ H₂", "rev-vdW-DF2": -2.33, "r²SCAN+rVV10": -2.52, "optB88-vdW": -2.82, "BEEF-vdW": -1.78}, {"member": "R–C≡CH → RCC* + ½ H₂", "rev-vdW-DF2": -3.43, "r²SCAN+rVV10": -3.62, "optB88-vdW": -3.61, "BEEF-vdW": -2.71}, {"member": "R–NH₂ → RNH₂*", "rev-vdW-DF2": -1.98, "r²SCAN+rVV10": -2.12, "optB88-vdW": -2.37, "BEEF-vdW": -1.32}, {"member": "R–OH → RO* + ½ H₂", "rev-vdW-DF2": -1.71, "r²SCAN+rVV10": -1.84, "optB88-vdW": -2.14, "BEEF-vdW": -1.13}, {"member": "R–PO(OH)₂ → RPO₃* + H₂", "rev-vdW-DF2": -2.89, "r²SCAN+rVV10": -3.12, "optB88-vdW": -3.37, "BEEF-vdW": -2.14}, {"member": "R–PO(OH)₂ → RPO₃H* + ½ H₂", "rev-vdW-DF2": -3.02, "r²SCAN+rVV10": -3.38, "optB88-vdW": -3.5, "BEEF-vdW": -2.08}, {"member": "R–SH → RS* + ½ H₂", "rev-vdW-DF2": -3.13, "r²SCAN+rVV10": -3.33, "optB88-vdW": -3.43, "BEEF-vdW": -2.45}, {"member": "R–SO₃H → RSO₃* + ½ H₂", "rev-vdW-DF2": -2.75, "r²SCAN+rVV10": -3.12, "optB88-vdW": -3.23, "BEEF-vdW": -1.99}], "agreement": {"margin": 0.1, "all methods": {"on_each_member's_sign": {"agree": 8, "disagree": 0}, "on_each_pair's_order": {"agree": 23, "disagree": 0, "too_close_to_tell": 5}}, "r²SCAN+rVV10 against rev-vdW-DF2": {"on_each_member's_sign": {"agree": 8, "disagree": 0}, "on_each_pair's_order": {"agree": 26, "disagree": 0, "too_close_to_tell": 2}, "mean_difference": -0.226, "mean_absolute_difference_as_percent_of_the_mean_size": 8.5, "mean_absolute_difference_in_changes_between_members_as_percent_of_their_mean_size": 14.5}, "optB88-vdW against rev-vdW-DF2": {"on_each_member's_sign": {"agree": 8, "disagree": 0}, "on_each_pair's_order": {"agree": 26, "disagree": 0, "too_close_to_tell": 2}, "mean_difference": -0.404, "mean_absolute_difference_as_percent_of_the_mean_size": 15.2, "mean_absolute_difference_in_changes_between_members_as_percent_of_their_mean_size": 16.9}, "BEEF-vdW against rev-vdW-DF2": {"on_each_member's_sign": {"agree": 8, "disagree": 0}, "on_each_pair's_order": {"agree": 26, "disagree": 0, "too_close_to_tell": 2}, "mean_difference": 0.705, "mean_absolute_difference_as_percent_of_the_mean_size": 26.6, "mean_absolute_difference_in_changes_between_members_as_percent_of_their_mean_size": 19.7}}}, {"quantity": "the change of work function, in eV", "methods_and_checks": ["Plane-wave PAW DFT in VASP 6.6.1, at 0 K with no vibrations. rev-vdW-DF2 relaxed the structures, and r²SCAN+rVV10, optB88-vdW and BEEF-vdW are single points on those. These calculations missed our marks against measured monolayers, as their changes of work function are off by 69 to 87%, mostly too negative, and their energies are unchecked. A second, harder search of 55 random layers found a packing over 0.1 eV lower for 3 of them, by up to 0.3 eV (16%). It moved their changes of work function, which depend strongly on the packing, by about 0.14 eV (12%) on average, and by up to 1.6 eV."], "members": [{"member": "R–COOH → RCOO* + ½ H₂", "rev-vdW-DF2": -1.52, "r²SCAN+rVV10": -1.5, "optB88-vdW": -1.47, "BEEF-vdW": -1.32}, {"member": "R–C≡CH → RCC* + ½ H₂", "rev-vdW-DF2": -1.42, "r²SCAN+rVV10": -1.42, "optB88-vdW": -1.38, "BEEF-vdW": -1.25}, {"member": "R–NH₂ → RNH₂*", "rev-vdW-DF2": -2.85, "r²SCAN+rVV10": -2.91, "optB88-vdW": -2.85, "BEEF-vdW": -2.78}, {"member": "R–OH → RO* + ½ H₂", "rev-vdW-DF2": -2.06, "r²SCAN+rVV10": -2.02, "optB88-vdW": -2.03, "BEEF-vdW": -1.89}, {"member": "R–PO(OH)₂ → RPO₃* + H₂", "rev-vdW-DF2": -1.24, "r²SCAN+rVV10": -1.1, "optB88-vdW": -1.16, "BEEF-vdW": -0.98}, {"member": "R–PO(OH)₂ → RPO₃H* + ½ H₂", "rev-vdW-DF2": -2.69, "r²SCAN+rVV10": -2.65, "optB88-vdW": -2.64, "BEEF-vdW": -2.47}, {"member": "R–SH → RS* + ½ H₂", "rev-vdW-DF2": -2.02, "r²SCAN+rVV10": -2.01, "optB88-vdW": -1.98, "BEEF-vdW": -1.83}, {"member": "R–SO₃H → RSO₃* + ½ H₂", "rev-vdW-DF2": -3.05, "r²SCAN+rVV10": -3.03, "optB88-vdW": -3.0, "BEEF-vdW": -2.82}], "agreement": {"margin": 0.3, "all methods": {"on_each_member's_sign": {"agree": 8, "disagree": 0}, "on_each_pair's_order": {"agree": 22, "disagree": 0, "too_close_to_tell": 6}}, "r²SCAN+rVV10 against rev-vdW-DF2": {"on_each_member's_sign": {"agree": 8, "disagree": 0}, "on_each_pair's_order": {"agree": 22, "disagree": 0, "too_close_to_tell": 6}, "mean_difference": 0.0263, "mean_absolute_difference_as_percent_of_the_mean_size": 2.0, "mean_absolute_difference_in_changes_between_members_as_percent_of_their_mean_size": 7.2}, "optB88-vdW against rev-vdW-DF2": {"on_each_member's_sign": {"agree": 8, "disagree": 0}, "on_each_pair's_order": {"agree": 22, "disagree": 0, "too_close_to_tell": 6}, "mean_difference": 0.0425, "mean_absolute_difference_as_percent_of_the_mean_size": 2.0, "mean_absolute_difference_in_changes_between_members_as_percent_of_their_mean_size": 3.0}, "BEEF-vdW against rev-vdW-DF2": {"on_each_member's_sign": {"agree": 8, "disagree": 0}, "on_each_pair's_order": {"agree": 22, "disagree": 0, "too_close_to_tell": 6}, "mean_difference": 0.189, "mean_absolute_difference_as_percent_of_the_mean_size": 9.0, "mean_absolute_difference_in_changes_between_members_as_percent_of_their_mean_size": 7.7}}}]}